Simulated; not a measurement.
{"formula": "La5Rh3Ga2", "space_group": "I2_13", "property": "plasma frequency and Fermi velocity", "method": {"name": "r²SCAN", "program": "The DFT code and BoltzTraP2 26.3.1", "known_error": "In our tests on 28 metals, its plasma frequencies missed the measured ones by 13% in the median and were mostly too high, most of all in the magnets Fe and FeSn, at 1.7 and 2.6 times the measured."}, "notes": ["BoltzTraP2 interpolated the bands from 433 irreducible k-points. The sums over the Fermi surface are at 300 K, without spin–orbit coupling. The plasma frequency is Drude's, unscreened. All electrons are taken to have one mean free path λ, which isn't calculated. Correlations that make electrons heavier are left out.", "These are the figures of the magnetic order that is given, and can change much with that order."], "caution": "The crystal's structure or ground state is in some doubt; see the notes after the results.", "values": {"plasma_frequency_eV": 1.8, "rms_fermi_velocity_1e5_m_per_s": 1.62, "resistivity_times_mean_free_path_1e-16_ohm_m2": 28.0, "spin_polarisation_of_current_percent": 3}, "structure": {"cell": {"a": 9.973}, "sites": [["La", "8a", 0.1094, 0.1094, 0.1094], ["La", "12b", 0.4469, 0, 0.25], ["Rh", "12b", 0.8733, 0, 0.25], ["Ga", "8a", 0.2975, 0.2975, 0.2975]], "relaxed_in": "r²SCAN", "starting_structure": "a guess, made by putting other elements into another crystal's structure, and relaxing or resizing it with learned potentials"}, "ground_state": {"method": "r²SCAN", "program": "dft", "energy_above_hull_meV_per_atom": 0, "magnetic_order": "ferromagnetic", "kind_of_order_is_decided_in_this_method": false}, "notes_on_the_results": {"notes": ["The mean plasma frequency is 1.29 eV for the majority spin and 1.25 eV for the minority spin, which add in squares. In these sums the two spins have 0.67 and 0.51 states per eV and atom, with root-mean-square velocities of 1.54 and 1.71 × 10⁵ m/s. With one relaxation time, the current's spin polarisation is 3%, in favour of the majority spin.", "The remaining notes are on the crystal's structure and ground state.", "The magnetic order is undecided, since the lowest states are too close to rank with confidence. DFT often gives a metal weak moments that the real one lacks, so this one's may not be real."]}, "run_times": {"this_property": ["r²SCAN single point with band energies, 10 runs (20 atoms, 6×6×6 k-mesh, spin-polarised): from 68 s (bands at 76 k-points) to 7.1 min (bands at 320 k-points) on 16 vCPUs, summing to 35 min.", "BoltzTraP2, band interpolation and Boltzmann transport, 5 runs (20 atoms, 22 bands): from 3 s (18 irreducible k-points) to 7 s (433 irreducible k-points) on 4 vCPUs (AMD EPYC), summing to 21 s.", "Together these used 9.4 vCPU-hours."]}}